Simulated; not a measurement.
{"formula": "Sc3IrGa2Al3", "space_group": "P-62m", "property": "orbital make-up of the electronic states", "method": {"name": "r²SCAN, with Löwdin's projections of the states", "program": "our DFT code", "known_error": "In our tests on 61 crystals, our DFT code and VASP agreed within 0.05 eV on a centre and 1 point on a share nine times in ten, but another choice of orbitals often changes a share by 10 to 60% of itself, and typically moves a centre by 0.1 eV, or by 0.3 for an early metal's d and 0.7 for a metal's p."}, "notes": ["Our DFT code projects the states on free atoms' orbitals, made orthogonal by Löwdin's method, and our own script averages over energy, so counts and shares are approximate.", "A shell's centre is the mean energy of the middle 80% of its filled states, over all its element's atoms, and its marks are the means around their 10% and 90% points. Its count includes its share of the bonds, so a formally empty shell has one too.", "Energies are from the Fermi level, and states are counted down to −12 eV, or −17 for Sc 3d, Ga 4s, Ga 4p and Al 3p. A shell may have gaps between its marks, so its centre is a mean and needn't be a level. Weight in a distant band can pull a mark far out, and the centre too.", "Densities of states are of both spins, and are converged to about 5%, except beside narrow peaks and in dips. Those at the Fermi level are averaged over about 0.1 eV, so beside a steep edge they take in its tail.", "The rest of the states lies in shells that aren't named, such as most elements' outer s, or in no orbital, as between the atoms. Most metals' empty p shells aren't projected on, so their neighbours' counts and shares take in part of that weight.", "The d shell of Sc is wide enough to take in part of the neighbours' states, so its weight in the filled states and at the Fermi level can be too high.", "These states are calculated without spin–orbit coupling, which would split Ir 5d."], "values": {"filled_shells": {"Sc 3d": {"electrons_per_atom": 1.8, "centre_eV": -1.76, "lower_mark_eV": -5.3, "upper_mark_eV": -0.4}, "Ir 5d": {"electrons_per_atom": 8.2, "centre_eV": -2.9, "lower_mark_eV": -4.5, "upper_mark_eV": -1.3}, "Ga 4s": {"electrons_per_atom": 1.1, "centre_eV": -6.65, "lower_mark_eV": -8.7, "upper_mark_eV": -3.0}, "Ga 4p": {"electrons_per_atom": 2.7, "centre_eV": -2.32, "lower_mark_eV": -6.0, "upper_mark_eV": -0.6}, "Al 3p": {"electrons_per_atom": 2.3, "centre_eV": -3.36, "lower_mark_eV": -7.5, "upper_mark_eV": -0.6}}, "states_at_the_fermi_level_per_eV_per_atom": 0.32, "mean_states_per_eV_per_atom_in_ranges_from_the_fermi_level": {"−1.5 to 0 eV": 0.63, "−0.3 to 0 eV": 0.37, "0 to 0.3 eV": 0.24, "0 to 1.5 eV": 0.37}, "shares_at_the_fermi_level_percent": {"Sc 3d": 44, "Al 3p": 22, "Ga 4p": 16, "Ir 5d": 8, "Ga 4s": 1, "the rest": 8}, "states_at_the_fermi_level_per_eV_per_atom_of_its_element": {"Sc 3d": 0.43, "Ir 5d": 0.23, "Ga 4s": 0.007, "Ga 4p": 0.24, "Al 3p": 0.22}}, "structure": {"cell": {"a": 6.656, "c": 4.118}, "sites": [["Sc", "3f", 0.4191, 0, 0], ["Ir", "1a", 0, 0, 0], ["Ga", "2d", "1/3", "2/3", 0.5], ["Al", "3g", 0.7635, 0, 0.5]], "relaxed_in": "r²SCAN", "starting_structure": "a guess, made by putting other elements into another crystal's structure, and relaxing or resizing it with learned potentials"}, "ground_state": {"method": "r²SCAN", "program": "our DFT code", "energy_above_hull_meV_per_atom": 0, "magnetic_order": "none"}, "notes_on_the_results": {"notes": ["Within 1.5 eV of the Fermi level the density of states, per eV and atom and averaged over about 0.1 eV, is highest (0.99) at −0.65 eV. It stays above half of that from −1.88 to −0.43 eV, which reaches beyond those 1.5 eV. Within 1.5 eV of the Fermi level it is lowest (0.21) at +0.25 eV."]}, "run_times": {"this_property": ["Our DFT code, r²SCAN single point with density of states (9 atoms, 324 k-points, 2,304-point k-mesh for the density of states): 13 s on 16 vCPUs (AMD EPYC)."]}}